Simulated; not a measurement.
{"material": "I-42d CuPN₂(101) on I-42m Cu₂CdSiTe₄(001)", "family": "junctions of semiconductors and insulators", "design": {"substrate": "Cu2CdSiTe4", "film": "CuPN2", "fit": 1}, "method": "One abrupt interface between two stoichiometric slabs in vacuum, at 0 K, with the film strained to the substrate. Indices are on the axes of each space group's standard setting. Each crystal was relaxed beforehand in r²SCAN+rVV10 in VASP. The learned potential PET-MAD ranked its faces and endings, and with D3 chose the arrangement, and but for magnetic metals and some other magnets set the film's thinning and inner displacements and each slab's far face, which DFT holds as they are. r²SCAN+rVV10 in our DFT code (PAW, 480 eV, dipole correction) relaxed up to 6 Å on each side of the interface, and the same atoms of each slab alone, for up to three pairs of endings. The values are those of the pair with the highest work of separation less the cost of its two cuts, which is the potential's less what the bare slabs gain in DFT. Band edges are those of the unstrained bulk crystals in HSE06, plus any spin–orbit shift from r²SCAN in VASP, lined up by the atoms' potentials in each slab's middle, and followed to the interface along any field there.", "check_against_measurements": {"summary": "The valence offsets were compared with published measurements on 103 pairs, whatever face was measured, and the conduction offsets on 40, many of them derived from measured gaps. They were 0.91 and 0.93 eV off (root mean square). Half of the valence offsets were within 0.38 eV, but 19 missed by over 1 eV, and the worst by 3.9 eV. Sorted afterwards, those with a face that is said to be made neutral by a partly filled plane, or with a warning of a field, did no better than predicting no change, and those with a gap of over 6 eV were about 1.2 eV off. The work and the dipole are unchecked. About a fifth of the library was added after this comparison: most of its magnets, ordered alloys and semimetals, every crystal of over 24 atoms, and those with Pr, Nd or a noble gas.", "properties": {"valence offset": {"bar": "missed, with a mean error in a change of 0.92 eV, against a bar of 0.35 and 1.76 for predicting no change", "least_change_taken_as_resolved": "0.95 eV"}, "conduction offset": {"bar": "missed, with a mean error in a change of 0.70 eV, against a bar of 0.35 and 1.42 for predicting no change", "least_change_taken_as_resolved": "0.95 eV"}}}, "warnings": ["Nothing tests how far the two crystals would react in time, or whether this interface could be grown. Other faces, endings or oxygen contents can give very different values."], "caution": "Some of these results are doubtful; see the notes after them.", "substrate": {"formula": "Cu2CdSiTe4", "space_group": "I-42m", "lattice_lengths_A": [6.119, 6.119, 11.788], "face": "(001)", "cells_in_the_ending": 1, "outer_planes_before_relaxing": "Cu, Te₂ at 1.4 Å, CdSi at 2.9 Å (the cut goes through a plane of Cu₂, and leaves it partly filled, with Cu)", "on_the_relaxed_bare_face": "each element's outermost atom lies at a depth of 0.0 Å for Cu, 0.0 Å for Te, 1.6 Å for Cd and 1.7 Å for Si", "hse06_gap_eV": 1.14, "r2scan_rvv10_gap_without_spin_orbit_coupling_eV": 0.75, "spin_orbit_coupling_included": true, "bare_ionisation_energy_eV": 4.86, "bare_electron_affinity_eV": 3.72}, "film": {"formula": "CuPN2", "space_group": "I-42d", "lattice_lengths_A": [4.45, 4.45, 7.667], "face": "(101)", "cells_in_the_ending": 2, "outer_planes_before_relaxing": "Cu, N at 0.5 Å, Cu at 1.0 Å, P₂N₂ at 1.8 Å", "on_the_relaxed_bare_face": "each element's outermost atom lies at a depth of 0.0 Å for Cu, 0.2 Å for N and 1.5 Å for P", "note": "The lattice lengths are the unstrained crystal's, and the bare levels the strained film's.", "hse06_gap_eV": 3.29, "r2scan_rvv10_gap_without_spin_orbit_coupling_eV": 2.12, "spin_orbit_coupling_included": true, "bare_ionisation_energy_eV": 6.23, "bare_electron_affinity_eV": 2.95}, "fit": "4 cells of CuPN₂(101) on 2 of Cu₂CdSiTe₄(001), with [010] along [110], in 74.9 Å² and 224 atoms; the film is strained by −2.4% and −2.8% in the plane and +2.1% along its normal", "values": {"valence_offset_eV": -0.89, "conduction_offset_eV": 1.26, "work_of_separation_J_per_m2": 1.27, "shortest_distance_across_A": 1.93, "interface_dipole_eV": 0.48, "alignment": "straddling (type I), with the lower conduction edge in Cu₂CdSiTe₄ and the higher valence edge in Cu₂CdSiTe₄"}, "standard_errors": {}, "definitions": {"valence_offset_eV": "The film's valence edge less the substrate's.", "conduction_offset_eV": "The film's conduction edge less the substrate's.", "work_of_separation_J_per_m2": "The energy to part the interface into two relaxed slabs, with the film still strained.", "shortest_distance_across_A": "The shortest distance between an atom of the substrate and one of the film.", "interface_dipole_eV": "How far joining raises the film's levels against the substrate's, from where a common vacuum level puts them."}, "search": ["the learned potential PET-MAD, with D3's dispersion, relaxed 32 placings, and has a work of separation of 1.36 J/m² for this one", "Cu₂CdSiTe₄ ends, before relaxing and in one cell of its face, in Cu, Te₂ at 1.4 Å, CdSi at 2.9 Å (the cut goes through a plane of Cu₂, and leaves it partly filled, with Cu)", "CuPN₂(101) is made neutral by a partly filled outer plane, and ends, before relaxing and in 2 cells of its face, in Cu, N at 0.5 Å, Cu at 1.0 Å, P₂N₂ at 1.8 Å"], "other_endings": [], "bonding": "shortest distance across 1.93 Å (N–Cu, the film's atom first); contacts within 1.17 times their covalent radii and 0.7 Å of both atoms' shortest: N–Cu 1.3 per nm² at 1.93 Å, P–Cu 1.3 per nm² at 2.23 Å, Cu–Cu 2.7 per nm² at 2.48–2.55 Å, Cu–Te 6.7 per nm² at 2.49–3.10 Å", "structure": {"cell_A": [[6.119, 6.119, 0.0], [-6.119, 6.119, 0.0], [0.0, 0.0, 56.0]], "symbols": "Cu Te Te Cd Si Te Te Cu Cu Te Te Cd Si Te Te Cu Cu Te Te Cd Si Te Te Cu Cu Te Te Cd Si Te Te Cu Cu Te Te Cd Si Te Te Cu Cu Te Te Cd Si Te Te Cu Cu Te Te Cd Si Te Te Cu Cu Te Te Cd Si Te Te Cu Cu N Cu N N P P N N P P N N Cu Cu N N Cu Cu N N P P N N P P N N Cu Cu N N Cu Cu N N P P N N P P N N Cu Cu N N Cu Cu N N P P N N P P N N Cu Cu N N Cu Cu N N P P N N P P N N Cu N Cu Cu N Cu N N P P N N P P N N Cu Cu N N Cu Cu N N P P N N P P N N Cu Cu N N Cu Cu N N P P N N P P N N Cu Cu N N Cu Cu N N P P N N P P N N Cu Cu N N Cu Cu N N P P N N P P N N Cu N Cu", "substrate_atoms": 64, "positions_from_the_learned_potential_A": [[3.05, 6.15, 6.76], [1.2, 4.6, 6.76], [-1.18, 7.66, 6.76], [3.05, 3.06, 8.3], [6.12, 6.12, 8.39], [4.69, 4.71, 9.96], [-4.7, 7.52, 9.97], [-0.0, 9.18, 11.32], [3.06, 6.12, 11.32], [-1.65, 7.77, 12.67], [1.65, 4.46, 12.67], [6.12, 6.12, 14.26], [3.06, 3.06, 14.26], [1.65, 1.65, 15.85], [4.46, 4.46, 15.85], [3.06, 6.12, 17.21], [-0.0, 9.18, 17.21], [1.4, 4.71, 18.57], [-1.4, 7.52, 18.57], [3.06, 3.06, 20.16], [6.12, 6.12, 20.16], [4.71, 4.71, 21.75], [1.4, 1.4, 21.75], [-0.0, 9.18, 23.1], [3.06, 6.12, 23.1], [-1.62, 7.74, 24.47], [1.68, 4.44, 24.48], [-5.98, 6.18, 26.02], [-2.99, 9.17, 26.09], [-4.37, 7.72, 27.64], [4.27, 4.82, 27.54], [0.54, 3.87, 28.01], [-3.06, 6.15, 6.76], [1.2, 10.72, 6.76], [-1.18, 1.54, 6.76], [3.05, 9.17, 8.3], [-0.0, 6.12, 8.39], [-1.43, 4.71, 9.96], [1.42, 7.52, 9.97], [-0.0, 3.06, 11.32], [-3.06, 6.12, 11.32], [4.46, 7.77, 12.67], [1.65, 10.58, 12.67], [-0.0, 6.12, 14.26], [3.06, 9.18, 14.26], [1.65, 7.77, 15.85], [-1.65, 4.46, 15.85], [-3.06, 6.12, 17.21], [-0.0, 3.06, 17.21], [1.4, 10.83, 18.57], [4.71, 7.52, 18.57], [3.06, 9.18, 20.16], [-0.0, 6.12, 20.16], [-1.4, 4.71, 21.75], [1.4, 7.52, 21.75], [-0.0, 3.06, 23.1], [-3.06, 6.12, 23.1], [4.48, 7.76, 24.45], [1.67, 10.56, 24.4], [0.18, 6.18, 26.13], [-3.02, 3.09, 26.01], [1.48, 8.14, 27.7], [-1.84, 4.7, 27.55], [-0.32, 9.43, 28.98], [0.32, 4.28, 49.24], [-1.5, 3.94, 49.12], [-1.46, 5.79, 48.45], [-1.6, 1.67, 47.74], [-3.24, 6.3, 47.79], [-1.73, 3.3, 47.69], [-3.31, 7.97, 47.78], [1.32, 2.17, 47.05], [-3.28, 3.71, 47.13], [0.93, 3.66, 46.63], [-3.71, 5.24, 46.67], [-0.71, 3.76, 46.42], [0.81, 11.4, 46.42], [-0.98, 5.61, 45.67], [0.54, 1.0, 45.7], [4.67, 7.1, 45.15], [-2.97, 5.55, 45.18], [-1.38, 2.96, 44.73], [-2.9, 7.54, 44.74], [-3.21, 3.24, 43.86], [1.38, 1.71, 43.86], [-3.32, 4.87, 43.74], [1.27, 3.33, 43.73], [-0.22, 3.74, 43.21], [-4.81, 5.27, 43.21], [-0.64, 5.25, 42.71], [-5.23, 6.78, 42.71], [-2.26, 5.35, 42.58], [-0.73, 0.76, 42.58], [-2.53, 7.18, 41.69], [-1.0, 2.59, 41.69], [3.11, 8.65, 41.25], [-4.54, 7.12, 41.25], [-2.92, 4.52, 40.81], [1.67, 2.99, 40.81], [-4.75, 4.79, 39.92], [-0.16, 3.26, 39.92], [-4.86, 6.41, 39.79], [-0.27, 4.88, 39.79], [-1.77, 5.29, 39.28], [-0.24, 0.7, 39.28], [-2.18, 6.79, 38.78], [-0.65, 2.2, 38.78], [-3.8, 6.89, 38.65], [-2.27, 2.3, 38.65], [2.05, 2.6, 37.76], [-2.54, 4.13, 37.76], [1.57, 10.19, 37.32], [0.04, 2.54, 37.32], [-4.46, 6.07, 36.88], [0.13, 4.54, 36.88], [-0.17, 0.21, 35.99], [-1.7, 4.8, 35.99], [-0.28, 1.83, 35.87], [-1.81, 6.42, 35.87], [-3.31, 6.83, 35.35], [-1.78, 2.24, 35.35], [-3.72, 8.33, 34.84], [-2.19, 3.74, 34.84], [0.77, 2.31, 34.72], [-3.81, 3.84, 34.72], [0.47, 4.13, 33.87], [-4.11, 5.67, 33.84], [0.03, 11.74, 33.39], [-1.49, 4.09, 33.42], [0.1, 1.5, 32.89], [-1.46, 6.08, 32.84], [4.36, 7.87, 32.18], [-3.33, 6.33, 32.16], [-1.85, 3.38, 31.94], [-3.37, 7.94, 31.92], [1.26, 2.27, 31.41], [-3.34, 3.78, 31.49], [0.84, 3.83, 30.96], [-3.67, 5.28, 30.8], [-0.78, 3.88, 30.84], [0.77, 11.44, 30.74], [0.39, 1.02, 29.98], [4.63, 7.15, 29.52], [-1.42, 2.85, 29.14], [3.38, 7.34, 49.24], [1.56, 7.0, 49.12], [1.6, 8.84, 48.45], [1.46, 4.72, 47.74], [-0.18, 9.36, 47.79], [1.33, 6.36, 47.69], [-0.25, 11.03, 47.78], [4.38, 5.23, 47.05], [-0.22, 6.77, 47.13], [3.99, 6.72, 46.63], [-0.65, 8.3, 46.67], [2.35, 6.82, 46.42], [-2.25, 8.34, 46.42], [2.08, 8.67, 45.67], [3.6, 4.06, 45.7], [1.61, 4.05, 45.15], [0.09, 8.61, 45.18], [1.68, 6.02, 44.73], [0.16, 10.6, 44.74], [-0.15, 6.3, 43.86], [4.44, 4.77, 43.86], [-0.26, 7.93, 43.74], [4.33, 6.39, 43.73], [2.84, 6.8, 43.21], [-1.75, 8.33, 43.21], [2.42, 8.31, 42.71], [-2.17, 9.84, 42.71], [0.8, 8.41, 42.58], [2.33, 3.82, 42.58], [0.53, 10.24, 41.69], [2.06, 5.65, 41.69], [0.05, 5.59, 41.25], [-1.48, 10.18, 41.25], [0.14, 7.58, 40.81], [4.73, 6.05, 40.81], [-1.69, 7.85, 39.92], [2.9, 6.32, 39.92], [-1.8, 9.47, 39.79], [2.79, 7.94, 39.79], [1.29, 8.35, 39.28], [2.82, 3.76, 39.28], [0.88, 9.85, 38.78], [2.41, 5.26, 38.78], [-0.74, 9.95, 38.65], [0.79, 5.36, 38.65], [5.1, 5.66, 37.76], [0.52, 7.19, 37.76], [-1.49, 7.13, 37.32], [3.1, 5.6, 37.32], [-1.4, 9.13, 36.88], [3.19, 7.6, 36.88], [2.89, 3.27, 35.99], [1.36, 7.86, 35.99], [2.78, 4.89, 35.87], [1.25, 9.48, 35.87], [-0.25, 9.89, 35.35], [1.28, 5.3, 35.35], [-0.65, 11.39, 34.83], [0.87, 6.8, 34.84], [3.84, 5.37, 34.72], [-0.76, 6.9, 34.71], [3.54, 7.19, 33.85], [-1.06, 8.73, 33.84], [-3.05, 8.68, 33.4], [1.57, 7.16, 33.42], [3.16, 4.55, 32.91], [1.63, 9.13, 32.87], [1.29, 4.83, 32.21], [-0.22, 9.4, 32.17], [1.24, 6.46, 31.93], [-0.28, 11.01, 31.89], [4.32, 5.3, 31.44], [-0.24, 6.86, 31.45], [3.93, 6.84, 30.91], [-0.67, 8.35, 30.9], [2.31, 6.91, 30.82], [-2.3, 8.4, 30.81], [3.55, 3.99, 29.85], [1.58, 4.25, 29.61], [1.79, 6.05, 29.03]], "relaxed_positions_A": [[3.05, 6.15, 6.76], [1.2, 4.6, 6.76], [-1.18, 7.66, 6.76], [3.05, 3.06, 8.3], [6.12, 6.12, 8.39], [4.69, 4.71, 9.96], [-4.7, 7.52, 9.97], [0.0, 9.18, 11.32], [3.06, 6.12, 11.32], [-1.65, 7.77, 12.67], [1.65, 4.46, 12.67], [6.12, 6.12, 14.26], [3.06, 3.06, 14.26], [1.65, 1.65, 15.85], [4.46, 4.46, 15.85], [3.06, 6.12, 17.21], [0.0, 9.18, 17.21], [1.4, 4.71, 18.57], [-1.4, 7.52, 18.57], [3.06, 3.06, 20.16], [6.12, 6.12, 20.16], [4.71, 4.71, 21.75], [1.4, 1.4, 21.75], [0.0, 9.18, 23.1], [3.06, 6.12, 23.1], [-1.62, 7.75, 24.46], [1.69, 4.44, 24.45], [-5.99, 6.25, 25.98], [-2.98, 9.19, 26.08], [-4.43, 7.8, 27.64], [4.32, 4.81, 27.57], [0.53, 3.99, 28.04], [-3.06, 6.15, 6.76], [1.2, 10.72, 6.76], [-1.18, 1.54, 6.76], [3.05, 9.17, 8.3], [-0.0, 6.12, 8.39], [-1.43, 4.71, 9.96], [1.42, 7.52, 9.97], [0.0, 3.06, 11.32], [-3.06, 6.12, 11.32], [4.46, 7.77, 12.67], [1.65, 10.58, 12.67], [0.0, 6.12, 14.26], [3.06, 9.18, 14.26], [1.65, 7.77, 15.85], [-1.65, 4.46, 15.85], [-3.06, 6.12, 17.21], [0.0, 3.06, 17.21], [1.4, 10.83, 18.57], [4.71, 7.52, 18.57], [3.06, 9.18, 20.16], [0.0, 6.12, 20.16], [-1.4, 4.71, 21.75], [1.4, 7.52, 21.75], [0.0, 3.06, 23.1], [-3.06, 6.12, 23.1], [4.45, 7.79, 24.44], [1.63, 10.59, 24.41], [0.14, 6.17, 26.07], [-3.04, 3.13, 26.02], [1.47, 8.09, 27.66], [-1.89, 4.76, 27.59], [-0.24, 9.42, 29.0], [0.33, 4.25, 49.31], [-1.49, 3.92, 49.18], [-1.45, 5.76, 48.51], [-1.59, 1.64, 47.8], [-3.23, 6.27, 47.85], [-1.72, 3.27, 47.75], [-3.3, 7.95, 47.84], [1.33, 2.15, 47.11], [-3.27, 3.69, 47.19], [0.93, 3.64, 46.7], [-3.7, 5.21, 46.73], [-0.7, 3.74, 46.49], [0.82, 11.38, 46.48], [-0.97, 5.59, 45.73], [0.55, 0.97, 45.76], [4.68, 7.08, 45.21], [-2.96, 5.53, 45.24], [-1.38, 2.94, 44.79], [-2.89, 7.51, 44.8], [-3.21, 3.22, 43.92], [1.38, 1.68, 43.92], [-3.31, 4.84, 43.8], [1.28, 3.31, 43.79], [-0.22, 3.72, 43.27], [-4.8, 5.25, 43.27], [-0.63, 5.22, 42.77], [-5.22, 6.75, 42.77], [-2.25, 5.33, 42.64], [-0.72, 0.74, 42.64], [-2.52, 7.15, 41.75], [-0.99, 2.57, 41.75], [3.12, 8.62, 41.31], [-4.53, 7.09, 41.31], [-2.91, 4.5, 40.87], [1.68, 2.97, 40.87], [-4.74, 4.77, 39.98], [-0.15, 3.24, 39.98], [-4.85, 6.38, 39.86], [-0.26, 4.85, 39.86], [-1.76, 5.26, 39.34], [-0.23, 0.67, 39.34], [-2.17, 6.76, 38.84], [-0.64, 2.17, 38.84], [-3.79, 6.87, 38.71], [-2.26, 2.28, 38.71], [2.05, 2.58, 37.82], [-2.54, 4.11, 37.82], [1.58, 10.16, 37.38], [0.05, 2.52, 37.38], [-4.45, 6.04, 36.94], [0.14, 4.51, 36.94], [-0.16, 0.19, 36.05], [-1.69, 4.78, 36.05], [-0.28, 1.81, 35.93], [-1.81, 6.4, 35.93], [-3.3, 6.8, 35.41], [-1.77, 2.21, 35.41], [-3.71, 8.31, 34.9], [-2.18, 3.72, 34.9], [0.79, 2.28, 34.77], [-3.8, 3.81, 34.77], [0.51, 4.1, 33.89], [-4.08, 5.64, 33.87], [0.04, 11.71, 33.44], [-1.48, 4.07, 33.46], [0.11, 1.48, 32.95], [-1.47, 6.11, 32.91], [4.35, 7.86, 32.22], [-3.33, 6.32, 32.18], [-1.85, 3.37, 31.99], [-3.37, 7.94, 31.96], [1.26, 2.26, 31.45], [-3.33, 3.77, 31.53], [0.83, 3.81, 30.99], [-3.69, 5.26, 30.86], [-0.78, 3.84, 30.87], [0.77, 11.4, 30.78], [0.42, 0.98, 29.98], [4.64, 7.19, 29.59], [-1.4, 2.87, 29.13], [3.39, 7.31, 49.31], [1.57, 6.98, 49.18], [1.61, 8.82, 48.51], [1.47, 4.7, 47.8], [-0.17, 9.33, 47.85], [1.34, 6.33, 47.75], [-0.24, 11.01, 47.84], [4.39, 5.2, 47.11], [-0.21, 6.75, 47.19], [3.99, 6.7, 46.7], [-0.64, 8.27, 46.73], [2.36, 6.8, 46.49], [-2.24, 8.32, 46.48], [2.09, 8.65, 45.73], [3.6, 4.03, 45.76], [1.62, 4.02, 45.21], [0.09, 8.59, 45.24], [1.68, 6.0, 44.79], [0.17, 10.57, 44.8], [-0.15, 6.28, 43.92], [4.44, 4.74, 43.92], [-0.25, 7.9, 43.8], [4.34, 6.37, 43.79], [2.84, 6.78, 43.27], [-1.74, 8.31, 43.27], [2.43, 8.28, 42.77], [-2.16, 9.81, 42.77], [0.81, 8.39, 42.64], [2.34, 3.8, 42.64], [0.54, 10.21, 41.75], [2.07, 5.62, 41.75], [0.06, 5.56, 41.31], [-1.47, 10.15, 41.31], [0.15, 7.56, 40.87], [4.74, 6.03, 40.87], [-1.68, 7.82, 39.98], [2.91, 6.3, 39.98], [-1.79, 9.44, 39.86], [2.8, 7.91, 39.86], [1.3, 8.32, 39.34], [2.83, 3.73, 39.34], [0.89, 9.82, 38.84], [2.42, 5.23, 38.84], [-0.73, 9.93, 38.71], [0.8, 5.34, 38.71], [5.11, 5.64, 37.82], [0.52, 7.17, 37.82], [-1.48, 7.1, 37.38], [3.11, 5.57, 37.38], [-1.39, 9.1, 36.94], [3.2, 7.57, 36.94], [2.9, 3.25, 36.05], [1.37, 7.84, 36.05], [2.78, 4.87, 35.93], [1.25, 9.46, 35.93], [-0.24, 9.86, 35.41], [1.29, 5.27, 35.41], [-0.64, 11.37, 34.89], [0.88, 6.78, 34.89], [3.85, 5.34, 34.77], [-0.75, 6.87, 34.76], [3.57, 7.15, 33.88], [-1.03, 8.69, 33.86], [-3.04, 8.65, 33.45], [1.57, 7.13, 33.46], [3.16, 4.55, 32.96], [1.61, 9.15, 32.95], [1.28, 4.82, 32.23], [-0.23, 9.38, 32.19], [1.22, 6.45, 31.96], [-0.29, 11.0, 31.95], [4.32, 5.3, 31.48], [-0.26, 6.85, 31.48], [3.93, 6.84, 30.96], [-0.67, 8.35, 30.91], [2.3, 6.89, 30.85], [-2.3, 8.39, 30.85], [3.55, 3.95, 29.82], [1.58, 4.24, 29.64], [1.87, 6.02, 29.05]], "largest_force_eV_per_A": 0.031}, "notes_on_the_results": {"known_limit": "Our DFT code often warns that a k-mesh, which is shifted off Γ, lacks the crystal's symmetry. For 107 bulk crystals with that warning, the HSE06 gaps were within 0.1 eV of VASP's. Its effect on the slabs is untested. ", "warnings": ["Cu₂CdSiTe₄'s bare levels, and so the dipole, are those of its partly filled plane, and may be far from a real surface's. So may the line-up, where the crystals hardly bond.", "In the slab of CuPN₂, the elements' potentials have shifted from the bulk's by amounts that differ by 0.25 eV, and their mean places its edges.", "Alone, the slab of CuPN₂ has states deep in its gap, as a face that isn't fully reconstructed does. Its bare levels, the dipole and the work may therefore be far from a real surface's, and so may the line-up where the crystals hardly bond.", "The joined cell has next to no gap in r²SCAN, so the offsets depend on how the states there are filled.", "The joined cell has rearranged, moving an atom of Cu in Cu₂CdSiTe₄ by 1.4 Å, and another search could end elsewhere.", "Alone, the slab of Cu₂CdSiTe₄ has rearranged, moving an atom of Cu by 1.3 Å. Its bare levels are that slab's, and the work is measured against it."]}, "run_times": ["structure search with the learned potential PET-MAD and D3 (224 atoms): 952 s on 16 vCPUs (AMD EPYC).", "r²SCAN+rVV10 potentials and edges of a bulk crystal in our DFT code, 2 runs (8 atoms): 6 to 8 s each on 16 vCPUs (AMD EPYC).", "HSE06 band edges of a bulk crystal in our DFT code, 2 runs (8 atoms): 8 to 15 s each on 16 vCPUs (AMD EPYC).", "r²SCAN+rVV10 relaxation of a slab in our DFT code, 3 runs (64 to 224 atoms): 111 to 1,014 s each on 16 vCPUs (AMD EPYC).", "r²SCAN+rVV10 single point of a slab in our DFT code (224 atoms): 532 s on 60 vCPUs (Intel Xeon).", "r²SCAN+rVV10 single point of a slab in our DFT code, 2 runs (64 to 160 atoms): 104 to 230 s each on 16 vCPUs (AMD EPYC)."]}